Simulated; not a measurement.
{"material": "Pmc2₁ AlGaN₂(010) [wurtzite (10-10)] on P2/c InTaO₄(010)", "family": "junctions of semiconductors and insulators", "design": {"substrate": "InTaO4", "film": "AlGaN2", "fit": 1}, "method": "One abrupt interface between two stoichiometric slabs in vacuum, at 0 K, with the film strained to the substrate. Indices are on the axes of each space group's standard setting. Each crystal was relaxed beforehand in r²SCAN+rVV10 in VASP. The learned potential PET-MAD ranked its faces and endings, and with D3 chose the arrangement, and but for magnetic metals and some other magnets set the film's thinning and inner displacements and each slab's far face, which DFT holds as they are. r²SCAN+rVV10 in our DFT code (PAW, 480 eV, dipole correction) relaxed up to 6 Å on each side of the interface, and the same atoms of each slab alone, for up to three pairs of endings. The values are those of the pair with the highest work of separation less the cost of its two cuts, which is the potential's less what the bare slabs gain in DFT. Band edges are those of the unstrained bulk crystals in HSE06, plus any spin–orbit shift from r²SCAN in VASP, lined up by the atoms' potentials in each slab's middle, and followed to the interface along any field there.", "check_against_measurements": {"summary": "The valence offsets were compared with published measurements on 103 pairs, whatever face was measured, and the conduction offsets on 40, many of them derived from measured gaps. They were 0.91 and 0.93 eV off (root mean square). Half of the valence offsets were within 0.38 eV, but 19 missed by over 1 eV, and the worst by 3.9 eV. Sorted afterwards, those with a face that is said to be made neutral by a partly filled plane, or with a warning of a field, did no better than predicting no change, and those with a gap of over 6 eV were about 1.2 eV off. The work and the dipole are unchecked. About a fifth of the library was added after this comparison: most of its magnets, ordered alloys and semimetals, every crystal of over 24 atoms, and those with Pr, Nd or a noble gas.", "properties": {"valence offset": {"bar": "missed, with a mean error in a change of 0.92 eV, against a bar of 0.35 and 1.76 for predicting no change", "least_change_taken_as_resolved": "0.95 eV"}, "conduction offset": {"bar": "missed, with a mean error in a change of 0.70 eV, against a bar of 0.35 and 1.42 for predicting no change", "least_change_taken_as_resolved": "0.95 eV"}}}, "warnings": ["Under this face, AlGaN₂'s ordered cell has planes with unlike shares of Ga and Al, where a random alloy's are alike. So its bare levels and the values belong to this ordering and ending, and needn't be the alloy's.", "AlGaN₂ is a small ordered cell, which stands for a crystal whose mixed atoms are usually disordered. Its gap and band edges may differ from a random one's by a few tenths of an eV.", "Nothing tests how far the two crystals would react in time, or whether this interface could be grown. Other faces, endings or oxygen contents can give very different values."], "substrate": {"formula": "InTaO4", "space_group": "P2/c", "lattice_lengths_A": [4.837, 5.782, 5.162], "face": "(010)", "cells_in_the_ending": 1, "outer_planes_before_relaxing": "O₂, In at 0.3 Å, Ta at 1.2 Å, O₂ at 1.6 Å", "on_the_relaxed_bare_face": "each element's outermost atom lies at a depth of 0.0 Å for O, 0.5 Å for In and 1.1 Å for Ta", "hse06_gap_eV": 5.36, "r2scan_rvv10_gap_without_spin_orbit_coupling_eV": 4.31, "spin_orbit_coupling_included": true, "bare_ionisation_energy_eV": 8.05, "bare_electron_affinity_eV": 2.7}, "film": {"formula": "AlGaN2", "space_group": "Pmc2_1", "lattice_lengths_A": [3.141, 5.435, 5.088], "face": "(010)", "cells_in_the_ending": 1, "outer_planes_before_relaxing": "GaN, AlN at 0.9 Å, AlN at 2.7 Å", "on_the_relaxed_bare_face": "each element's outermost atom lies at a depth of 0.0 Å for N, 0.2 Å for Ga and 0.7 Å for Al", "note": "The lattice lengths are the unstrained crystal's, and the bare levels the strained film's.", "hse06_gap_eV": 4.39, "r2scan_rvv10_gap_without_spin_orbit_coupling_eV": 3.55, "spin_orbit_coupling_included": true, "bare_ionisation_energy_eV": 6.85, "bare_electron_affinity_eV": 2.46}, "fit": "3 cells of AlGaN₂(010) on 2 of InTaO₄(010), with [001] along [001], in 49.9 Å² and 192 atoms; the film is strained by +3.4% and +0.7% in the plane and −1.2% along its normal", "values": {"valence_offset_eV": 1.56, "conduction_offset_eV": 0.59, "work_of_separation_J_per_m2": 2.09, "shortest_distance_across_A": 1.96, "interface_dipole_eV": 0.35, "alignment": "staggered (type II), with the lower conduction edge in InTaO₄ and the higher valence edge in AlGaN₂"}, "standard_errors": {}, "definitions": {"valence_offset_eV": "The film's valence edge less the substrate's.", "conduction_offset_eV": "The film's conduction edge less the substrate's.", "work_of_separation_J_per_m2": "The energy to part the interface into two relaxed slabs, with the film still strained.", "shortest_distance_across_A": "The shortest distance between an atom of the substrate and one of the film.", "interface_dipole_eV": "How far joining raises the film's levels against the substrate's, from where a common vacuum level puts them."}, "search": ["the learned potential PET-MAD, with D3's dispersion, relaxed 32 placings, and has a work of separation of 2.04 J/m² for this one", "InTaO₄ ends, before relaxing and in one cell of its face, in O₂, In at 0.3 Å, Ta at 1.2 Å, O₂ at 1.6 Å", "AlGaN₂ ends, before relaxing and in one cell of its face, in GaN, AlN at 0.9 Å, AlN at 2.7 Å", "AlGaN₂'s indices are on its ordered cell's axes, and its (010) is the (10-10) face of its parent wurtzite"], "other_endings": [], "bonding": "shortest distance across 1.96 Å (Ga–O, the film's atom first); contacts within 1.17 times their covalent radii and 0.7 Å of both atoms' shortest: Ga–O 6.0 per nm² at 1.96–1.97 Å, N–In 4.0 per nm² at 2.17–2.23 Å, Al–In 2.0 per nm² at 2.92 Å", "structure": {"cell_A": [[0.12, 5.161, 0.0], [-9.675, 0.0, 0.0], [0.0, 0.0, 56.0]], "symbols": "O O In Ta O O O O Ta In O O O O In Ta O O O O Ta In O O O O In Ta O O O O Ta In O O O O In Ta O O O O Ta In O O O O In Ta O O O O Ta In O O O O In Ta O O O O Ta In O O O O In Ta O O O O Ta In O O O O In Ta O O O O Ta In O O Ga N Al N N Al N Ga Ga N Al N N Al N Ga Ga N Al N N Al N Ga Ga N Al N N Al N Ga Ga N Al N N Al N Ga Ga N Al N N Al N Ga Ga N Al N N Al N Ga Ga N Al N N Al N Ga Ga N Al N N Al N Ga Ga N Al N N Al N Ga Ga N Al N N Al N Ga Ga N Al N N Al N Ga", "substrate_atoms": 96, "positions_from_the_learned_potential_A": [[-3.53, 2.28, 6.5], [-1.25, 0.31, 6.5], [-4.75, 3.88, 7.04], [-2.39, 1.29, 7.62], [-3.36, 4.89, 8.14], [-1.3, 2.85, 8.14], [-1.37, 0.31, 9.29], [-3.41, 2.28, 9.29], [-2.33, 3.87, 9.74], [-4.81, 1.29, 10.54], [-1.09, 3.09, 10.92], [-3.57, 4.65, 10.91], [-3.63, 2.07, 12.27], [-1.15, 0.51, 12.27], [-4.75, 3.87, 12.61], [-2.39, 1.29, 13.47], [-3.35, 4.84, 13.88], [-1.31, 2.91, 13.88], [-1.37, 0.33, 15.06], [-3.41, 2.25, 15.06], [-2.33, 3.87, 15.47], [-4.81, 1.29, 16.33], [-1.09, 3.09, 16.68], [-3.57, 4.65, 16.68], [-3.63, 2.07, 18.05], [-1.15, 0.51, 18.05], [-4.75, 3.87, 18.39], [-2.39, 1.29, 19.25], [-3.35, 4.84, 19.66], [-1.31, 2.91, 19.66], [-1.37, 0.33, 20.84], [-3.41, 2.25, 20.84], [-2.33, 3.87, 21.26], [-4.81, 1.29, 22.12], [-1.09, 3.09, 22.46], [-3.57, 4.65, 22.46], [-3.64, 2.06, 23.83], [-1.16, 0.5, 23.83], [-4.74, 3.86, 24.13], [-2.41, 1.26, 25.03], [-3.36, 4.81, 25.41], [-1.33, 2.89, 25.37], [-1.37, 0.33, 26.63], [-3.46, 2.19, 26.64], [-2.31, 3.82, 26.96], [-4.77, 1.33, 28.07], [-1.14, 3.03, 28.11], [-3.48, 4.56, 28.26], [-8.37, 2.28, 6.5], [-6.09, 0.31, 6.5], [0.09, 3.88, 7.04], [-7.23, 1.29, 7.62], [-8.2, 4.89, 8.14], [-6.13, 2.85, 8.14], [-6.21, 0.31, 9.29], [-8.25, 2.28, 9.29], [-7.17, 3.87, 9.74], [0.03, 1.29, 10.54], [-5.93, 3.09, 10.92], [-8.4, 4.65, 10.91], [-8.46, 2.07, 12.27], [-5.99, 0.51, 12.27], [0.09, 3.87, 12.61], [-7.23, 1.29, 13.47], [-8.18, 4.84, 13.88], [-6.15, 2.91, 13.88], [-6.21, 0.33, 15.06], [-8.24, 2.25, 15.06], [-7.17, 3.87, 15.47], [0.03, 1.29, 16.33], [-5.93, 3.09, 16.68], [-8.4, 4.65, 16.68], [-8.46, 2.07, 18.05], [-5.99, 0.51, 18.05], [0.09, 3.87, 18.39], [-7.23, 1.29, 19.25], [-8.18, 4.84, 19.66], [-6.15, 2.91, 19.66], [-6.21, 0.33, 20.84], [-8.24, 2.25, 20.84], [-7.17, 3.87, 21.26], [0.03, 1.29, 22.12], [-5.93, 3.09, 22.46], [-8.4, 4.65, 22.46], [-8.45, 2.08, 23.85], [-5.98, 0.52, 23.85], [0.09, 3.88, 24.14], [-7.2, 1.31, 25.04], [-8.18, 4.87, 25.43], [-6.14, 2.95, 25.45], [-6.21, 0.41, 26.69], [-8.2, 2.24, 26.65], [-7.15, 3.91, 26.98], [-9.63, 1.32, 27.86], [-5.95, 3.36, 28.32], [-8.5, 4.5, 28.18], [-5.99, 1.97, 49.31], [-5.93, 3.78, 49.5], [-7.54, 4.37, 48.79], [-7.61, 1.12, 48.71], [-7.55, 3.72, 46.95], [-7.6, 1.82, 46.88], [-5.99, 1.2, 46.1], [-5.93, 4.37, 46.07], [-5.99, 1.81, 44.24], [-5.93, 3.8, 44.2], [-7.54, 4.39, 43.36], [-7.61, 1.14, 43.33], [-7.55, 3.72, 41.59], [-7.6, 1.81, 41.57], [-5.99, 1.21, 40.73], [-5.93, 4.39, 40.69], [-5.99, 1.81, 38.87], [-5.93, 3.8, 38.83], [-7.54, 4.39, 37.99], [-7.61, 1.14, 37.96], [-7.55, 3.72, 36.22], [-7.6, 1.81, 36.2], [-5.99, 1.21, 35.36], [-5.93, 4.39, 35.32], [-6.01, 1.8, 33.51], [-5.95, 3.78, 33.48], [-7.54, 4.37, 32.63], [-7.6, 1.12, 32.55], [-7.54, 3.67, 30.86], [-7.57, 1.76, 30.73], [-5.9, 1.07, 29.98], [-5.9, 4.29, 30.04], [-9.21, 1.97, 49.31], [-9.16, 3.78, 49.5], [-1.09, 4.37, 48.79], [-1.16, 1.12, 48.71], [-1.1, 3.72, 46.95], [-1.15, 1.82, 46.88], [-9.22, 1.2, 46.1], [-9.16, 4.37, 46.07], [-9.22, 1.81, 44.24], [-9.16, 3.8, 44.2], [-1.09, 4.39, 43.36], [-1.16, 1.14, 43.33], [-1.1, 3.72, 41.59], [-1.15, 1.81, 41.57], [-9.22, 1.21, 40.73], [-9.16, 4.39, 40.69], [-9.22, 1.81, 38.87], [-9.16, 3.8, 38.83], [-1.09, 4.39, 37.99], [-1.16, 1.14, 37.96], [-1.1, 3.72, 36.22], [-1.15, 1.81, 36.2], [-9.22, 1.21, 35.36], [-9.16, 4.39, 35.32], [-9.21, 1.81, 33.47], [-9.16, 3.8, 33.46], [-1.09, 4.42, 32.62], [-1.15, 1.17, 32.58], [-1.1, 3.78, 30.83], [-1.2, 1.86, 30.77], [-9.25, 1.22, 29.99], [-9.12, 4.43, 30.03], [-2.76, 1.97, 49.31], [-2.71, 3.78, 49.5], [-4.32, 4.37, 48.79], [-4.38, 1.12, 48.71], [-4.33, 3.72, 46.95], [-4.37, 1.82, 46.88], [-2.77, 1.2, 46.1], [-2.71, 4.37, 46.07], [-2.77, 1.81, 44.24], [-2.71, 3.8, 44.2], [-4.32, 4.39, 43.36], [-4.38, 1.14, 43.33], [-4.33, 3.72, 41.59], [-4.37, 1.81, 41.57], [-2.77, 1.21, 40.73], [-2.71, 4.39, 40.69], [-2.77, 1.81, 38.87], [-2.71, 3.8, 38.83], [-4.32, 4.39, 37.99], [-4.38, 1.14, 37.96], [-4.33, 3.72, 36.22], [-4.37, 1.81, 36.2], [-2.77, 1.21, 35.36], [-2.71, 4.39, 35.32], [-2.75, 1.81, 33.5], [-2.7, 3.8, 33.47], [-4.32, 4.38, 32.68], [-4.4, 1.13, 32.68], [-4.32, 3.68, 30.94], [-4.35, 1.79, 30.93], [-2.82, 1.26, 30.08], [-2.76, 4.52, 30.08]], "relaxed_positions_A": [[-3.53, 2.28, 6.5], [-1.25, 0.31, 6.5], [-4.75, 3.88, 7.04], [-2.39, 1.29, 7.62], [-3.36, 4.89, 8.14], [-1.3, 2.85, 8.14], [-1.37, 0.31, 9.29], [-3.41, 2.28, 9.29], [-2.33, 3.87, 9.74], [-4.81, 1.29, 10.54], [-1.09, 3.09, 10.92], [-3.57, 4.65, 10.91], [-3.63, 2.07, 12.27], [-1.15, 0.51, 12.27], [-4.75, 3.87, 12.61], [-2.39, 1.29, 13.47], [-3.35, 4.84, 13.88], [-1.31, 2.91, 13.88], [-1.37, 0.33, 15.06], [-3.41, 2.25, 15.06], [-2.33, 3.87, 15.47], [-4.81, 1.29, 16.33], [-1.09, 3.09, 16.68], [-3.57, 4.65, 16.68], [-3.63, 2.07, 18.05], [-1.15, 0.51, 18.05], [-4.75, 3.87, 18.39], [-2.39, 1.29, 19.25], [-3.35, 4.84, 19.66], [-1.31, 2.91, 19.66], [-1.37, 0.33, 20.84], [-3.41, 2.25, 20.84], [-2.33, 3.87, 21.26], [-4.81, 1.29, 22.12], [-1.09, 3.09, 22.46], [-3.57, 4.65, 22.46], [-3.63, 2.06, 23.82], [-1.16, 0.5, 23.83], [-4.74, 3.86, 24.15], [-2.41, 1.26, 25.04], [-3.36, 4.81, 25.41], [-1.33, 2.88, 25.38], [-1.36, 0.33, 26.64], [-3.46, 2.2, 26.64], [-2.31, 3.82, 26.98], [-4.77, 1.33, 28.09], [-1.12, 3.05, 28.12], [-3.49, 4.55, 28.27], [-8.37, 2.28, 6.5], [-6.09, 0.31, 6.5], [0.09, 3.88, 7.04], [-7.23, 1.29, 7.62], [-8.2, 4.89, 8.14], [-6.13, 2.85, 8.14], [-6.21, 0.31, 9.29], [-8.25, 2.28, 9.29], [-7.17, 3.87, 9.74], [0.03, 1.29, 10.54], [-5.93, 3.09, 10.92], [-8.4, 4.65, 10.91], [-8.46, 2.07, 12.27], [-5.99, 0.51, 12.27], [0.09, 3.87, 12.61], [-7.23, 1.29, 13.47], [-8.18, 4.84, 13.88], [-6.15, 2.91, 13.88], [-6.21, 0.33, 15.06], [-8.24, 2.25, 15.06], [-7.17, 3.87, 15.47], [0.03, 1.29, 16.33], [-5.93, 3.09, 16.68], [-8.4, 4.65, 16.68], [-8.46, 2.07, 18.05], [-5.99, 0.51, 18.05], [0.09, 3.87, 18.39], [-7.23, 1.29, 19.25], [-8.18, 4.84, 19.66], [-6.15, 2.91, 19.66], [-6.21, 0.33, 20.84], [-8.24, 2.25, 20.84], [-7.17, 3.87, 21.26], [0.03, 1.29, 22.12], [-5.93, 3.09, 22.46], [-8.4, 4.65, 22.46], [-8.45, 2.09, 23.84], [-5.98, 0.51, 23.84], [0.09, 3.88, 24.16], [-7.2, 1.31, 25.04], [-8.18, 4.87, 25.43], [-6.14, 2.94, 25.46], [-6.2, 0.41, 26.69], [-8.2, 2.25, 26.64], [-7.15, 3.92, 26.99], [-9.62, 1.33, 27.88], [-5.95, 3.36, 28.34], [-8.49, 4.5, 28.19], [-6.01, 1.96, 49.34], [-5.95, 3.77, 49.52], [-7.56, 4.36, 48.82], [-7.62, 1.12, 48.73], [-7.57, 3.71, 46.97], [-7.62, 1.81, 46.91], [-6.01, 1.2, 46.12], [-5.95, 4.36, 46.09], [-6.01, 1.8, 44.26], [-5.95, 3.79, 44.22], [-7.56, 4.38, 43.38], [-7.63, 1.13, 43.36], [-7.57, 3.71, 41.61], [-7.62, 1.8, 41.59], [-6.01, 1.21, 40.75], [-5.95, 4.38, 40.71], [-6.01, 1.8, 38.89], [-5.95, 3.79, 38.85], [-7.56, 4.38, 38.01], [-7.63, 1.13, 37.99], [-7.57, 3.71, 36.25], [-7.62, 1.8, 36.22], [-6.01, 1.21, 35.38], [-5.95, 4.38, 35.34], [-6.03, 1.79, 33.53], [-5.96, 3.77, 33.5], [-7.55, 4.36, 32.65], [-7.62, 1.11, 32.57], [-7.56, 3.66, 30.88], [-7.59, 1.75, 30.75], [-5.92, 1.07, 29.99], [-5.91, 4.29, 30.06], [-9.23, 1.96, 49.34], [-9.18, 3.77, 49.52], [-1.11, 4.36, 48.82], [-1.17, 1.12, 48.73], [-1.12, 3.71, 46.97], [-1.17, 1.81, 46.91], [-9.24, 1.2, 46.12], [-9.17, 4.36, 46.09], [-9.23, 1.8, 44.26], [-9.18, 3.79, 44.22], [-1.11, 4.38, 43.38], [-1.18, 1.13, 43.36], [-1.12, 3.71, 41.61], [-1.17, 1.8, 41.59], [-9.24, 1.21, 40.75], [-9.17, 4.38, 40.71], [-9.23, 1.8, 38.89], [-9.18, 3.79, 38.85], [-1.11, 4.38, 38.01], [-1.18, 1.13, 37.99], [-1.12, 3.71, 36.25], [-1.17, 1.8, 36.22], [-9.24, 1.21, 35.38], [-9.17, 4.38, 35.34], [-9.23, 1.8, 33.5], [-9.18, 3.79, 33.47], [-1.1, 4.41, 32.64], [-1.17, 1.16, 32.6], [-1.12, 3.77, 30.84], [-1.23, 1.85, 30.8], [-9.27, 1.21, 30.01], [-9.13, 4.42, 30.05], [-2.78, 1.96, 49.34], [-2.73, 3.77, 49.52], [-4.33, 4.36, 48.82], [-4.4, 1.12, 48.73], [-4.34, 3.71, 46.97], [-4.39, 1.81, 46.91], [-2.79, 1.2, 46.12], [-2.72, 4.36, 46.09], [-2.78, 1.8, 44.26], [-2.73, 3.79, 44.22], [-4.33, 4.38, 43.38], [-4.4, 1.13, 43.36], [-4.34, 3.71, 41.61], [-4.39, 1.8, 41.59], [-2.79, 1.21, 40.75], [-2.72, 4.38, 40.71], [-2.78, 1.8, 38.89], [-2.73, 3.79, 38.85], [-4.33, 4.38, 38.01], [-4.4, 1.13, 37.99], [-4.34, 3.71, 36.25], [-4.39, 1.8, 36.22], [-2.79, 1.21, 35.38], [-2.72, 4.38, 35.34], [-2.77, 1.81, 33.53], [-2.71, 3.79, 33.49], [-4.34, 4.37, 32.7], [-4.41, 1.11, 32.7], [-4.34, 3.67, 30.95], [-4.37, 1.77, 30.95], [-2.85, 1.25, 30.08], [-2.78, 4.51, 30.1]], "largest_force_eV_per_A": 0.052}, "run_times": ["structure search with the learned potential PET-MAD and D3 (192 atoms): 326 s on 16 vCPUs (AMD EPYC).", "r²SCAN+rVV10 potentials and edges of a bulk crystal in our DFT code, 2 runs (8 to 12 atoms): 5 s each on 16 vCPUs (AMD EPYC).", "HSE06 band edges of a bulk crystal in our DFT code, 2 runs (8 to 12 atoms): 7 to 8 s each on 16 vCPUs (AMD EPYC).", "r²SCAN+rVV10 relaxation of a slab in our DFT code, 3 runs (96 to 192 atoms): 116 to 798 s each on 16 vCPUs (Intel Xeon).", "r²SCAN+rVV10 single point of a slab in our DFT code, 3 runs (96 to 192 atoms): 61 to 246 s each on 16 vCPUs (Intel Xeon)."]}